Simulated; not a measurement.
{"formula": "LiLuF4", "space_group": "I4_1/a", "property": "relaxed structure and ground state", "method": {"name": "r²SCAN+rVV10", "program": "dft", "in_general": "The crystal is relaxed with density functional theory in a plane-wave PAW code, using r²SCAN+rVV10, with spin. That is r²SCAN, a meta-GGA functional, with the nonlocal rVV10 term for dispersion forces. DFT starts from a learned potential's guess (PET-MAD or PET-OMat) where that lies near the starting structure, and from the starting structure too where the guess goes far. A few collinear magnetic orders are tried wherever a moment survives, and the relaxation keeps the starting symmetry unless such an order lowers it. All this is at 0 K, for perfectly ordered crystals, without zero-point energy, spin–orbit coupling or a Hubbard U."}, "caution": "Some of these results are doubtful; see the notes after them.", "values": {"volume_Å3_per_atom": 11.29, "density_g_per_cm3": 6.32, "formation_energy_eV_per_atom": -4.046, "cohesive_energy_eV_per_atom": 5.67, "band_gap_eV": 7.96, "least_direct_gap_eV": 7.99, "magnetic_order": "none"}, "structure": {"origin_choice": 2, "cell": {"a": 5.084, "c": 10.479}, "sites": [["Li", "4a", 0, 0.25, 0.125], ["Lu", "4b", 0, 0.25, 0.625], ["F", "16f", 0.1662, 0.0318, 0.794]], "relaxed_in": "r²SCAN+rVV10", "starting_structure": "a guess, made by putting other elements into another crystal's structure, and relaxing or resizing it with learned potentials", "before_relaxation": {"space_group": "I4_1/a", "origin_choice": 2, "cell": {"a": 5.132, "c": 10.507}, "sites": [["Li", "4a", 0, 0.25, 0.125], ["Lu", "4b", 0, 0.25, 0.625], ["F", "16f", 0.1673, 0.0328, 0.7937]]}}, "notes_on_the_results": {"notes": ["Relaxed LiLuF₄: space group I4_1/a, 12 atoms in the primitive cell, 11.29 Å³ per atom, 6.32 g/cm³", "Neighbours: Li has 4 F at 1.87 Å [LiF₄ tetrahedron, angles 102 to 126°]. Lu has 8 F (4 at 2.20 and 4 at 2.25 Å) [LuF₈ triangular dodecahedron]. F has 1 Li at 1.87 Å and 2 Lu at 2.20 and 2.25 Å. The shortest Li–Lu distance is 3.60 Å, Li–Li 3.65 Å and Lu–Lu 3.65 Å.", "Formation energy: −4.046 eV per atom, from bcc Li (space group Im-3m), hcp Lu (space group P6_3/mmc, ferromagnetic in r²SCAN+rVV10, unlike the real metal; the moments lower it by about 25 meV per atom) and F₂ molecules.", "r²SCAN puts Lu's filled 4f levels above fluorine's 2p band, so a fluoride's gap can be too narrow in r²SCAN. In our tests two Lu fluorides' gaps lay 1.2 to 1.3 eV under those with Y in place of Lu, against HSE06's 0.2 to 0.3.", "Magnetism: no moments survive from a start with parallel spins.", "Band gap (r²SCAN+rVV10): 7.96 eV, indirect, from a point near k = (0.53, 0.19, 0) to Γ. The least direct gap is 7.99 eV, at Γ. Here k is in the reciprocal axes of the conventional cell."], "on_the_method": {"caveats": ["r²SCAN puts Lu's filled 4f levels above fluorine's 2p band, so a fluoride's gap can be too narrow in r²SCAN. In our tests two Lu fluorides' gaps lay 1.2 to 1.3 eV under those with Y in place of Lu, against HSE06's 0.2 to 0.3."]}}, "run_times": {"this_calculation": ["The learned potential PET-MAD, first guess at the structure, which DFT may not use (12 atoms): 15 s on 4 vCPUs (Intel Xeon).", "r²SCAN+rVV10 single point, 2 runs (12 atoms): 17 s (75 k-points, spin-polarised) and 25 s (288 k-points) on 4 vCPUs (Intel Xeon).", "r²SCAN+rVV10 relaxation (12 atoms, 75 k-points, 6 steps): 22 s on 4 vCPUs (Intel Xeon).", "r²SCAN+rVV10 single point with band energies, 2 runs (12 atoms, 75 k-points): 11 s (bands at 13 k-points) and 12 s (bands at 81 k-points) on 4 vCPUs.", "Together these used 6.8 vCPU-minutes."]}}